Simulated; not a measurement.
{"formula": "CsAg2TaTe4", "space_group": "Ama2", "property": "orbital make-up of the electronic states", "method": {"name": "r²SCAN+rVV10, with Löwdin's projections of the states", "program": "our DFT code", "known_error": "In our tests on 61 crystals, our DFT code and VASP agreed within 0.05 eV on a centre and 1 point on a share nine times in ten, but another choice of orbitals often changes a share by 10 to 60% of itself, and typically moves a centre by 0.1 eV, or by 0.3 for an early metal's d and 0.7 for a metal's p."}, "notes": ["Our DFT code projects the states on free atoms' orbitals, made orthogonal by Löwdin's method, and our own script averages over energy, so counts and shares are approximate.", "A shell's centre is the mean energy of the middle 80% of its filled states, over all its element's atoms, and its marks are the means around their 10% and 90% points. Its count includes its share of the bonds, so a formally empty shell has one too.", "Energies are from the valence-band top, and states are counted down to −12 eV, or −17 for Cs 5p, Ta 5d, Te 5s and Te 5p. A shell may have gaps between its marks, so its centre is a mean and needn't be a level. Weight in a distant band can pull a mark far out, and the centre too.", "The shares of the highest filled and the lowest empty state are means over any states that are degenerate with them. Those within 0.3 eV can differ, since a flatter band nearby can outweigh that state.", "The rest of the states lies in shells that aren't named, such as most elements' outer s, or in no orbital, as between the atoms. Most metals' empty p shells aren't projected on, so their neighbours' counts and shares take in part of that weight.", "The empty d shell of Cs isn't projected on, so the other atoms' shares take in part of that weight.", "These states are calculated without spin–orbit coupling, which would split Cs 5p, Ta 5d and Te 5p.", "The remaining notes are on the crystal's structure and ground state.", "r²SCAN+rVV10 puts Cu's and Ag's filled d levels too high, so such a compound's gap is typically 0.6 to 1.1 eV too narrow, and can close."], "structure": {"cell": {"a": 8.49, "b": 21.048, "c": 6.351}, "sites": [["Cs", "4b", 0.25, 0.1842, 0], ["Ag", "4a", 0, 0, 0.2691], ["Ag", "4b", 0.25, 0.3882, 0.2379], ["Ta", "4b", 0.25, 0.3914, 0.7386], ["Te", "4b", 0.25, 0.2873, 0.5135], ["Te", "4b", 0.25, 0.4947, 0.4899], ["Te", "8c", 0.0078, 0.1152, 0.4735]], "relaxed_in": "r²SCAN+rVV10", "starting_structure": "a guess, made by putting other elements into another crystal's structure, and relaxing or resizing it with learned potentials"}, "values": {"filled_shells": {"Cs 5p": {"electrons_per_atom": 6.0, "centre_eV": -8.72, "lower_mark_eV": -8.8, "upper_mark_eV": -8.7}, "Ag 4d": {"electrons_per_atom": 9.8, "centre_eV": -4.32, "lower_mark_eV": -4.9, "upper_mark_eV": -2.5}, "Ta 5d": {"electrons_per_atom": 4.0, "centre_eV": -2.47, "lower_mark_eV": null, "upper_mark_eV": -1.3}, "Te 5s": {"electrons_per_atom": 1.8, "centre_eV": -10.99, "lower_mark_eV": -11.5, "upper_mark_eV": -7.7}, "Te 5p": {"electrons_per_atom": 4.6, "centre_eV": -2.32, "lower_mark_eV": -4.7, "upper_mark_eV": -0.6}}, "shares_within_0.3_eV_of_the_valence_band_top_percent": {"Te 5p": 82, "Ag 4d": 12, "Ta 5d": 3, "the rest": 3}, "shares_within_0.3_eV_of_the_conduction_band_bottom_percent": {"Ta 5d": 58, "Te 5p": 28, "Ag 4d": 3, "Te 5s": 1, "the rest": 11}, "shares_of_the_highest_filled_state_percent": {"Te 5p": 85, "Ag 4d": 12, "Ta 5d": 1, "the rest": 2}, "shares_of_the_lowest_empty_state_percent": {"Ta 5d": 60, "Te 5p": 28, "Ag 4d": 1, "Te 5s": 1, "the rest": 11}}, "ground_state": {"method": "r²SCAN+rVV10", "program": "our DFT code", "energy_above_hull_meV_per_atom": 0, "magnetic_order": "none"}, "notes_on_the_results": {"notes": ["Part of Ta 5d lies far down, among the s bands, which pull its lower mark down to −6.7 eV, so that isn't given as a value.", "The highest energy at which Cs 5p holds most of the states is −8.64 eV, and the next band begins 3.20 eV above that."]}, "run_times": {"this_property": ["Our DFT code, r²SCAN+rVV10 single point with density of states (16 atoms, 48 k-points, 567-point k-mesh for the density of states): 4.4 min on 16 vCPUs (Intel Xeon)."]}}